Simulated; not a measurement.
{"series": "Selective deposition: WF₆ [tungsten hexafluoride] on a layer of each inhibitor on amorphous Si₃N₄ with 4.3 NH₂ and 4.3 NH per nm²", "what_changes": "the inhibitor", "about": "These values are gathered from the members' own records, and the series may have further members that aren't given here. A pair of members is compared in the methods that have both. The methods disagree on it if two put it in opposite orders, each by more than any stated margin, and it's otherwise too close to tell if one is within that margin. Signs are counted likewise. A percentage is null where the mean size is within the margin. Agreement between methods doesn't show that they're right.", "quantities": [{"quantity": "the whole precursor's adsorption energy on the full layer, in eV", "methods_and_checks": ["Plane-wave PAW DFT on slabs in the DFT code. Learned potentials proposed the structures, r²SCAN+rVV10 converged them, and any other method is a single point on those. Energies have no zero-point terms. Each member has the fastest of its searched reactions, by transition-state theory at 250 °C and 10 Pa, so the sort can change along the series. A product can fall back until its by-product leaves, or until a further step uses it up, which is assumed to take a second. An H atom that splits off an arriving molecule on a metal is assumed not to return. The layer is one packing in a small periodic cell, on an ideal slab, and a missing molecule repeats in every cell. A real layer has a range of gaps, and boundaries and dirt, and can spread aside to make room. A co-reactant can also change it, as by hydrolysing a silane's remaining ligands. So these numbers don't say whether a real film grows. No barrier in a layer has been checked against a measurement. Forty cases on layers were searched again, from another seed and with twice the effort. In r²SCAN+rVV10, 76 bound states moved by 0.06 eV on average (5% of the binding), and three were lower by 0.2 to 0.9 eV. 126 reactions' tops moved by 0.15 eV (13% of their mean distance from the gas's level): 12 were lower by 0.2 to 1.3 eV, and 14 higher by 0.2 to 1.0. So the fastest rate at 250 °C moved over a hundredfold on 17 of 75 faces. Both searches share their potentials and their rules for sites, and can miss the same path. These are calculated steps on ideal slabs, and no forecast of whether or where a film grows, even where the methods agree. A rule that we built on such steps called 22 of 50 published cases of selective deposition rightly (44%), where always saying “no selectivity” gets 25."], "members": [{"member": "AcOH [acetic acid]", "r²SCAN+rVV10": -0.5, "rev-vdW-DF2": -0.37, "optB88-vdW": -0.56, "HSE06-D3(BJ)": -0.51}]}, {"quantity": "the energy of the fastest reaction's top on the full layer, from the reactants, in eV", "methods_and_checks": ["Plane-wave PAW DFT on slabs in the DFT code. Learned potentials proposed the structures, r²SCAN+rVV10 converged them, and any other method is a single point on those. Energies have no zero-point terms. Each member has the fastest of its searched reactions, by transition-state theory at 250 °C and 10 Pa, so the sort can change along the series. A product can fall back until its by-product leaves, or until a further step uses it up, which is assumed to take a second. An H atom that splits off an arriving molecule on a metal is assumed not to return. The layer is one packing in a small periodic cell, on an ideal slab, and a missing molecule repeats in every cell. A real layer has a range of gaps, and boundaries and dirt, and can spread aside to make room. A co-reactant can also change it, as by hydrolysing a silane's remaining ligands. So these numbers don't say whether a real film grows. No barrier in a layer has been checked against a measurement. Forty cases on layers were searched again, from another seed and with twice the effort. In r²SCAN+rVV10, 76 bound states moved by 0.06 eV on average (5% of the binding), and three were lower by 0.2 to 0.9 eV. 126 reactions' tops moved by 0.15 eV (13% of their mean distance from the gas's level): 12 were lower by 0.2 to 1.3 eV, and 14 higher by 0.2 to 1.0. So the fastest rate at 250 °C moved over a hundredfold on 17 of 75 faces. Both searches share their potentials and their rules for sites, and can miss the same path. These are calculated steps on ideal slabs, and no forecast of whether or where a film grows, even where the methods agree. A rule that we built on such steps called 22 of 50 published cases of selective deposition rightly (44%), where always saying “no selectivity” gets 25."], "members": [{"member": "AcOH [acetic acid]", "note": "WF₆ → WF₅* + F*.", "r²SCAN+rVV10": -0.21, "rev-vdW-DF2": 0.03, "optB88-vdW": -0.23, "HSE06-D3(BJ)": -0.11}]}, {"quantity": "the whole precursor's adsorption energy on the layer with one molecule missing, in eV", "methods_and_checks": ["Plane-wave PAW DFT on slabs in the DFT code. Learned potentials proposed the structures, r²SCAN+rVV10 converged them, and any other method is a single point on those. Energies have no zero-point terms. Each member has the fastest of its searched reactions, by transition-state theory at 250 °C and 10 Pa, so the sort can change along the series. A product can fall back until its by-product leaves, or until a further step uses it up, which is assumed to take a second. An H atom that splits off an arriving molecule on a metal is assumed not to return. The layer is one packing in a small periodic cell, on an ideal slab, and a missing molecule repeats in every cell. A real layer has a range of gaps, and boundaries and dirt, and can spread aside to make room. A co-reactant can also change it, as by hydrolysing a silane's remaining ligands. So these numbers don't say whether a real film grows. No barrier in a layer has been checked against a measurement. Forty cases on layers were searched again, from another seed and with twice the effort. In r²SCAN+rVV10, 76 bound states moved by 0.06 eV on average (5% of the binding), and three were lower by 0.2 to 0.9 eV. 126 reactions' tops moved by 0.15 eV (13% of their mean distance from the gas's level): 12 were lower by 0.2 to 1.3 eV, and 14 higher by 0.2 to 1.0. So the fastest rate at 250 °C moved over a hundredfold on 17 of 75 faces. Both searches share their potentials and their rules for sites, and can miss the same path. These are calculated steps on ideal slabs, and no forecast of whether or where a film grows, even where the methods agree. A rule that we built on such steps called 22 of 50 published cases of selective deposition rightly (44%), where always saying “no selectivity” gets 25."], "members": [{"member": "AcOH [acetic acid]", "r²SCAN+rVV10": -0.84, "rev-vdW-DF2": -0.48, "optB88-vdW": -0.73, "HSE06-D3(BJ)": -0.7}]}, {"quantity": "the energy of the fastest reaction's top on the layer with one molecule missing, from the reactants, in eV", "methods_and_checks": ["Plane-wave PAW DFT on slabs in the DFT code. Learned potentials proposed the structures, r²SCAN+rVV10 converged them, and any other method is a single point on those. Energies have no zero-point terms. Each member has the fastest of its searched reactions, by transition-state theory at 250 °C and 10 Pa, so the sort can change along the series. A product can fall back until its by-product leaves, or until a further step uses it up, which is assumed to take a second. An H atom that splits off an arriving molecule on a metal is assumed not to return. The layer is one packing in a small periodic cell, on an ideal slab, and a missing molecule repeats in every cell. A real layer has a range of gaps, and boundaries and dirt, and can spread aside to make room. A co-reactant can also change it, as by hydrolysing a silane's remaining ligands. So these numbers don't say whether a real film grows. No barrier in a layer has been checked against a measurement. Forty cases on layers were searched again, from another seed and with twice the effort. In r²SCAN+rVV10, 76 bound states moved by 0.06 eV on average (5% of the binding), and three were lower by 0.2 to 0.9 eV. 126 reactions' tops moved by 0.15 eV (13% of their mean distance from the gas's level): 12 were lower by 0.2 to 1.3 eV, and 14 higher by 0.2 to 1.0. So the fastest rate at 250 °C moved over a hundredfold on 17 of 75 faces. Both searches share their potentials and their rules for sites, and can miss the same path. These are calculated steps on ideal slabs, and no forecast of whether or where a film grows, even where the methods agree. A rule that we built on such steps called 22 of 50 published cases of selective deposition rightly (44%), where always saying “no selectivity” gets 25."], "members": [{"member": "AcOH [acetic acid]", "note": "WF₆ → WF₅* + F*.", "r²SCAN+rVV10": -0.23, "rev-vdW-DF2": 0.12, "optB88-vdW": -0.09, "HSE06-D3(BJ)": -0.11}]}]}